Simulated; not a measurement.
{"material": "Pm-3m SrTl(110) on Pm-3m Ca₃BiN(110)", "family": "metals on semiconductors and insulators", "design": {"substrate": "Ca3BiN", "film": "SrTl", "fit": 1}, "method": "One abrupt interface between two stoichiometric slabs in vacuum, at 0 K, with the film strained to the substrate. Indices are on the axes of each space group's standard setting. Each crystal was relaxed beforehand in r²SCAN+rVV10 in VASP. The learned potential PET-MAD ranked its faces and endings, and with D3 chose the arrangement, and but for magnetic metals and some other magnets set the film's thinning and inner displacements and each slab's far face, which DFT holds as they are. r²SCAN+rVV10 in our DFT code (PAW, 480 eV, dipole correction) relaxed up to 6 Å on each side of the interface, and the same atoms of each slab alone, for up to three pairs of endings. The values are those of the pair with the highest work of separation less the cost of its two cuts, which is the potential's less what the bare slabs gain in DFT. Band edges are those of the unstrained bulk crystals in HSE06, plus any spin–orbit shift, lined up by the atoms' potentials in each slab's middle, and followed to the interface along any field there. The spin–orbit shifts of Ca₃BiN are HSE06's own, on that build. They're how far the whole zone's edges move, against the mean potential, when the coupling is turned on.", "check_against_measurements": {"summary": "The barriers were compared with published measurements on 249 pairs, whatever face was measured and with a pair's two barriers related by its measured gap, and were 0.45 eV off for electrons and 0.53 for holes (root mean square), with the largest misses on wide gaps. Their differences between two substrates under one metal beat predicting none, though for electrons only narrowly without the gaps of over 5 eV, but those between two metals on one substrate didn't: they were 0.44 eV off against 0.38, though 70% of those measured at 0.2 eV or more had the right sign. The works were compared with those of 62 pairs, mostly from liquid drops on ceramics or glass and then raised by 28% (the median by which the solid metals' calculated surface energies exceed their liquids' measured surface tensions), and were 0.76 J/m² too high on average, most of all on nitrides, SiC and diamond, and their differences were worse than predicting none (1.04 against 0.54 J/m²). The dipole is unchecked. Where two metals' barriers were calculated to differ by 0.65 eV or more, the measured difference was typically a third of that, so a ranking of metals is the calculation's, and may not hold in real contacts. The 25 electron barriers that were calculated at 0.6 eV or less, with 1.5 eV or more for holes, were 0.5 eV too low on average. About a fifth of the library was added after this comparison: most of its magnets, ordered alloys and semimetals, every crystal of over 24 atoms, and those with Pr, Nd or a noble gas. Eleven electron barriers with those metals, seven of them Cr's, were then 0.77 eV off, or 0.43 without Cr on BN, which was 2.2 eV too low. Three more were stopped unfinished.", "properties": {"electron barrier": {"bar": "missed, with an error in a change of substrate of 0.63 eV, against a bar of 0.40 and 1.31 for predicting no change", "least_change_taken_as_resolved": "0.65 eV"}, "hole barrier": {"bar": "missed, with an error in a change of substrate of 0.80 eV, against a bar of 0.40 and 1.71 for predicting no change", "least_change_taken_as_resolved": "0.8 eV"}}, "failed": {"a barrier's change between two metals on one substrate": "an error of 0.44 eV, against a bar of 0.40 and 0.38 for predicting no change", "work of separation": "an error in a change of 1.04 J/m², against a bar of 0.45 and 0.54 for predicting no change"}}, "known_limit": "Against measurements of liquid metals on crystals with a gap, this method's works of separation did worse than predicting no change. They are those of ideal, clean faces, and can be many times the measured ones, above all on diamond, SiC and nitrides.", "warnings": ["Nothing tests how far the two crystals would react in time, or whether this interface could be grown. Other faces, endings or oxygen contents can give very different values."], "caution": "Some of these results are doubtful; see the notes after them.", "substrate": {"formula": "Ca3BiN", "space_group": "Pm-3m", "lattice_lengths_A": [4.877, 4.877, 4.877], "face": "(110)", "cells_in_the_ending": 1, "outer_planes_before_relaxing": "Ca, CaBiN at 1.7 Å (the cut goes through a plane of Ca₂, and leaves it partly filled, with Ca)", "on_the_relaxed_bare_face": "each element's outermost atom lies at a depth of 0.0 Å for Ca, 1.3 Å for Bi and 1.4 Å for N", "hse06_gap_eV": 0.6, "r2scan_rvv10_gap_without_spin_orbit_coupling_eV": 0.7, "spin_orbit_coupling_included": true, "bare_ionisation_energy_eV": 1.74, "bare_electron_affinity_eV": 1.14}, "film": {"formula": "SrTl", "space_group": "Pm-3m", "lattice_lengths_A": [4.033, 4.033, 4.033], "face": "(110)", "cells_in_the_ending": 1, "outer_planes_before_relaxing": "SrTl, SrTl at 2.9 Å", "on_the_relaxed_bare_face": "each element's outermost atom lies at a depth of 0.0 Å for Sr and 0.2 Å for Tl", "note": "The lattice lengths are the unstrained crystal's, and the bare levels the strained film's.", "bare_work_function_eV": 3.21}, "fit": "3 cells of SrTl(110) on 2 of Ca₃BiN(110), with [1-11] along [1-10], in 67.3 Å² and 100 atoms; the film is strained by −1.3% and −1.3% in the plane and +0.8% along its normal", "values": {"electron_barrier_eV": 0.69, "hole_barrier_eV": -0.08, "work_of_separation_J_per_m2": 0.92, "shortest_distance_across_A": 2.46, "interface_dipole_eV": 1.38}, "standard_errors": {"electron_barrier_eV": 0.08, "hole_barrier_eV": 0.08, "interface_dipole_eV": 0.08}, "definitions": {"electron_barrier_eV": "The substrate's conduction edge less the Fermi level.", "hole_barrier_eV": "The Fermi level less the substrate's valence edge.", "work_of_separation_J_per_m2": "The energy to part the interface into two relaxed slabs, with the film still strained.", "shortest_distance_across_A": "The shortest distance between an atom of the substrate and one of the film.", "interface_dipole_eV": "How far joining raises the film's levels against the substrate's, from where a common vacuum level puts them.", "standard_errors": "Rough allowances for tied endings, a field in a slab, charge in r²SCAN's bands or a semimetal's gap on the k-mesh. They aren't statistical, and leave out the method's own error."}, "search": ["the learned potential PET-MAD, with D3's dispersion, relaxed 32 placings, and has a work of separation of 0.94 J/m² for this one", "Ca₃BiN ends, before relaxing and in one cell of its face, in Ca, CaBiN at 1.7 Å (the cut goes through a plane of Ca₂, and leaves it partly filled, with Ca)", "SrTl ends, before relaxing and in one cell of its face, in SrTl, SrTl at 2.9 Å"], "other_endings": [], "bonding": "shortest distance across 2.46 Å (Sr–N, the film's atom first); contacts within 1.17 times their covalent radii and 0.7 Å of both atoms' shortest: Sr–N 1.5 per nm² at 2.46 Å, Tl–Ca 7.4 per nm² at 3.24–3.58 Å, Sr–Ca 4.5 per nm² at 3.62–3.91 Å, Sr–Bi 3.0 per nm² at 3.64–3.78 Å", "structure": {"cell_A": [[0.0, 6.897, 0.0], [-9.754, 0.0, 0.0], [0.0, 0.0, 50.4]], "symbols": "Ca Ca Bi N Ca Ca Ca Bi N Ca Ca Ca Bi N Ca Ca Ca Bi N Ca Ca Ca Bi N Ca Ca Ca Bi N Ca Ca Ca Bi N Ca Ca Ca Bi N Ca Ca Ca Bi N Ca Ca Ca Bi N Ca Ca Ca Bi N Ca Ca Ca Bi N Ca Ca Ca Bi N Ca Ca Ca Bi N Ca Sr Tl Sr Tl Sr Tl Sr Tl Sr Tl Sr Tl Sr Tl Sr Tl Sr Tl Sr Tl Sr Tl Sr Tl Sr Tl Sr Tl Sr Tl", "substrate_atoms": 70, "positions_from_the_learned_potential_A": [[-2.44, 5.34, 6.58], [-4.88, 3.28, 7.9], [-4.88, 6.81, 7.93], [-2.44, 3.6, 7.94], [-2.44, 1.62, 9.46], [-2.44, 5.09, 9.77], [-4.88, 0.01, 11.35], [-4.88, 3.4, 11.37], [-2.44, 0.01, 11.37], [-2.44, 5.17, 13.06], [-2.44, 1.72, 13.06], [-4.88, 3.45, 14.78], [-4.88, 0.0, 14.78], [-2.44, 3.45, 14.78], [-2.44, 1.72, 16.51], [-2.44, 5.17, 16.51], [-4.88, 0.0, 18.23], [-4.88, 3.45, 18.23], [-2.44, 0.0, 18.23], [-2.44, 5.17, 19.96], [-2.44, 1.72, 19.96], [-4.88, 3.45, 21.68], [-4.88, 0.0, 21.68], [-2.44, 3.45, 21.68], [-2.44, 1.72, 23.41], [-2.44, 5.17, 23.41], [-4.88, 0.01, 25.11], [-4.88, 3.42, 25.13], [-2.45, 6.89, 25.12], [-2.47, 5.14, 26.78], [-2.46, 1.69, 26.85], [-4.96, 3.34, 28.63], [-4.89, 6.83, 28.67], [-2.43, 3.46, 28.54], [-2.35, 5.17, 30.08], [-7.32, 5.34, 6.58], [-9.75, 3.28, 7.9], [-0.0, 6.81, 7.93], [-7.32, 3.6, 7.94], [-7.31, 1.62, 9.46], [-7.31, 5.09, 9.77], [-9.75, 0.01, 11.35], [-0.0, 3.4, 11.37], [-7.32, 0.01, 11.37], [-7.32, 5.17, 13.06], [-7.32, 1.72, 13.06], [0.0, 3.45, 14.78], [0.0, 0.0, 14.78], [-7.32, 3.45, 14.78], [-7.32, 1.72, 16.51], [-7.32, 5.17, 16.51], [0.0, 0.0, 18.23], [0.0, 3.45, 18.23], [-7.32, 0.0, 18.23], [-7.32, 5.17, 19.96], [-7.32, 1.72, 19.96], [0.0, 3.45, 21.68], [0.0, 0.0, 21.68], [-7.32, 3.45, 21.68], [-7.32, 1.72, 23.41], [-7.32, 5.17, 23.41], [-9.74, 0.0, 25.13], [-0.01, 3.43, 25.1], [-7.31, 0.0, 25.11], [-7.28, 5.14, 26.77], [-7.29, 1.64, 26.98], [-9.7, 3.37, 28.43], [-9.73, 6.89, 28.59], [-7.34, 3.52, 28.42], [-7.4, 4.86, 30.17], [-1.82, 3.86, 43.82], [-1.81, 0.41, 43.55], [-0.2, 6.15, 40.77], [-3.44, 5.0, 40.98], [-1.82, 3.85, 37.95], [-1.82, 0.4, 37.95], [-0.12, 6.02, 35.32], [-3.41, 5.0, 34.81], [-2.37, 1.87, 30.43], [-1.8, 6.74, 32.81], [-5.07, 6.16, 43.82], [-5.06, 2.71, 43.55], [-3.45, 1.55, 40.77], [-6.7, 0.4, 40.98], [-5.08, 6.15, 37.95], [-5.08, 2.7, 37.95], [-3.45, 1.68, 35.06], [-6.73, 0.55, 35.09], [-5.05, 6.63, 32.24], [-5.02, 3.23, 32.18], [-8.32, 1.56, 43.82], [-8.32, 5.01, 43.55], [-6.7, 3.85, 40.77], [-0.19, 2.7, 40.98], [-8.33, 1.55, 37.95], [-8.33, 5.0, 37.95], [-6.77, 3.96, 34.92], [-0.17, 2.51, 34.93], [-8.5, 1.29, 31.94], [-0.01, 4.3, 32.32]], "relaxed_positions_A": [[-2.44, 5.34, 6.58], [-4.88, 3.28, 7.9], [-4.88, 6.81, 7.93], [-2.44, 3.6, 7.94], [-2.44, 1.62, 9.46], [-2.44, 5.09, 9.77], [-4.88, 0.01, 11.35], [-4.88, 3.4, 11.37], [-2.44, 0.01, 11.37], [-2.44, 5.17, 13.06], [-2.44, 1.72, 13.06], [-4.88, 3.45, 14.78], [-4.88, 0.0, 14.78], [-2.44, 3.45, 14.78], [-2.44, 1.72, 16.51], [-2.44, 5.17, 16.51], [-4.88, 0.0, 18.23], [-4.88, 3.45, 18.23], [-2.44, 0.0, 18.23], [-2.44, 5.17, 19.96], [-2.44, 1.72, 19.96], [-4.88, 3.45, 21.68], [-4.88, 0.0, 21.68], [-2.44, 3.45, 21.68], [-2.44, 1.72, 23.41], [-2.44, 5.17, 23.41], [-4.88, 0.01, 25.11], [-4.87, 3.43, 25.13], [-2.45, 6.9, 25.13], [-2.47, 5.15, 26.79], [-2.46, 1.68, 26.86], [-4.95, 3.36, 28.63], [-4.86, 6.83, 28.69], [-2.42, 3.48, 28.56], [-2.3, 5.2, 30.08], [-7.32, 5.34, 6.58], [-9.75, 3.28, 7.9], [-0.0, 6.81, 7.93], [-7.32, 3.6, 7.94], [-7.31, 1.62, 9.46], [-7.31, 5.09, 9.77], [-9.75, 0.01, 11.35], [-0.0, 3.4, 11.37], [-7.32, 0.01, 11.37], [-7.32, 5.17, 13.06], [-7.32, 1.72, 13.06], [0.0, 3.45, 14.78], [0.0, 0.0, 14.78], [-7.32, 3.45, 14.78], [-7.32, 1.72, 16.51], [-7.32, 5.17, 16.51], [0.0, 0.0, 18.23], [0.0, 3.45, 18.23], [-7.32, 0.0, 18.23], [-7.32, 5.17, 19.96], [-7.32, 1.72, 19.96], [0.0, 3.45, 21.68], [0.0, 0.0, 21.68], [-7.32, 3.45, 21.68], [-7.32, 1.72, 23.41], [-7.32, 5.17, 23.41], [-9.74, 0.02, 25.14], [-0.01, 3.44, 25.1], [-7.3, 0.0, 25.12], [-7.28, 5.14, 26.77], [-7.29, 1.63, 26.99], [-9.7, 3.38, 28.43], [-9.72, 6.91, 28.59], [-7.33, 3.53, 28.42], [-7.41, 4.9, 30.14], [-1.87, 3.79, 43.93], [-1.86, 0.34, 43.67], [-0.25, 6.08, 40.88], [-3.49, 4.93, 41.09], [-1.87, 3.78, 38.07], [-1.87, 0.33, 38.07], [-0.16, 5.93, 35.41], [-3.41, 4.95, 34.82], [-2.4, 1.9, 30.44], [-1.76, 6.82, 32.85], [-5.12, 6.09, 43.93], [-5.11, 2.64, 43.67], [-3.5, 1.48, 40.88], [-6.75, 0.33, 41.09], [-5.13, 6.08, 38.07], [-5.13, 2.63, 38.07], [-3.48, 1.64, 35.14], [-6.75, 0.46, 35.14], [-5.01, 6.53, 32.32], [-5.08, 3.13, 32.2], [-8.37, 1.49, 43.93], [-8.37, 4.94, 43.67], [-6.75, 3.78, 40.88], [-0.24, 2.63, 41.09], [-8.38, 1.48, 38.07], [-8.38, 4.93, 38.07], [-6.8, 3.9, 34.98], [-0.23, 2.41, 34.87], [-8.48, 1.32, 31.91], [0.05, 4.37, 32.36]], "largest_force_eV_per_A": 0.025}, "notes_on_the_results": {"warnings": ["Ca₃BiN's bare levels, and so the dipole, are those of its partly filled plane, and may be far from a real surface's. So may the line-up, where the crystals hardly bond.", "A negative barrier's size isn't reliable, since the edges were corrected after the charge had settled, and the k-mesh misses the band's extremum. It means that there is little or no barrier, and that the other is about the gap.", "The joined cell has rearranged, moving an atom of Sr in SrTl by 2.7 Å, and another search could end elsewhere.", "The crystals have begun to react or mix, and the values include that. These atoms have lost at least half of their shortest bonds to their own crystal, and are bonded to the other: 1 Sr of SrTl (from Tl to N).", "The comparison with measurements had no search of the whole zone, and took every spin–orbit shift from r²SCAN, so it doesn't test how the edges of Ca₃BiN are found here."]}, "run_times": ["structure search with the learned potential PET-MAD and D3 (100 atoms): 213 s on 16 vCPUs (AMD EPYC).", "r²SCAN+rVV10 potentials and edges of a bulk crystal in our DFT code (5 atoms): 5 s on 16 vCPUs (AMD EPYC).", "HSE06 band edges of a bulk crystal in our DFT code (5 atoms): 7 s on 16 vCPUs (AMD EPYC).", "r²SCAN+rVV10 relaxation of a slab in our DFT code (100 atoms): 839 s on 16 vCPUs (AMD EPYC).", "r²SCAN+rVV10 single point of a slab in our DFT code (100 atoms): 1,800 s on 16 vCPUs (AMD EPYC).", "r²SCAN+rVV10 relaxation of a slab in our DFT code, 2 runs (30 to 70 atoms): 24 to 54 s each on 16 vCPUs (AMD EPYC).", "r²SCAN+rVV10 single point of a slab in our DFT code, 2 runs (30 to 70 atoms): 30 to 121 s each on 16 vCPUs (AMD EPYC).", "HSE06 band edges of Ca₃BiN, at listed points and over the zone, in our DFT code (5 atoms): 8 s on 16 vCPUs (AMD EPYC).", "HSE06 band edges of Ca₃BiN over the zone, without and with spin–orbit coupling, each started from r²SCAN, in our DFT code (5 atoms): 58 s on 16 vCPUs (Intel Xeon)."]}